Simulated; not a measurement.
{"property": "nucleation of a metal on a surface: a small cluster, flat against heaped", "metal": "Ag", "atoms": 6, "substrate": "monolayer h-BN", "series": ["Ag clusters on monolayer h-BN, by the number of atoms", "Clusters of 6 atoms on monolayer h-BN, by the metal", "Clusters of 6 Ag atoms, by the substrate"], "slab": "It's one free-standing layer. Its cell has 50 atoms.", "method": "Plane-wave PAW DFT, with a dipole correction, a 2×2 k-mesh and 0.03 eV of Gaussian smearing, from which the energies are extrapolated to none. r²SCAN+rVV10 (cutoff 510 eV) chose the structures. PBEsol (510 eV) and rev-vdW-DF2 (510 eV) relaxed those again wherever they give a value, with no wider search. Each of these has its own lattice constant. HSE06+D3(BJ) (510 eV) gives single points on r²SCAN+rVV10's structures. In the DFT code each final energy had a search for lower electronic states with collinear spins, which doesn't try every magnetic order. There is no spin–orbit, zero-point or thermal term, and no vibrations were calculated. The free atom is in each method's lowest state, which needn't be the real atom's.", "search": "The learned potentials PET-MAD-S v1.6.0 and PET-OMat-S v1.0.0 (with D3) and a third one relaxed 490 random, grown and altered starts, and any that split or came within 4.3 Å of its periodic image was dropped. r²SCAN+rVV10 at 450 eV on a 1×1 k-mesh shifted off Γ began to relax 20 of their low structures, and went on with 8, of which 4 had the full settings. A potential also chose some of the relaxations' steps, but every structure here ends on DFT's own forces (at most 0.06 eV/Å, or 0.08 in the other relaxed methods).", "definitions": "A cluster is heaped if an atom sits on top of others, or stands over 1.2 Å above one and clearly further from the slab, so an upright one counts. Any other is called flat, and can be tilted, puckered or even three-dimensional. Either may be a saddle. One under which a bond of the slab has parted counts apart, as reacted. Reactions, alloying and defects weren't searched for. But for their difference, the energies are of the lower of flat and heaped, and a positive binding is a gain.", "known_errors": "This method missed our own marks against measurements. In r²SCAN+rVV10, dimers' binding on metals had a median error of 47% (0.09 eV; always guessing the measured median gives 34%), too strong in 6 of 14, with the right sign in 10 of 11 changes over 0.1 eV. Lone atoms' binding, nearly all on metals, had a median error of 26% (0.53 eV; always guessing the measured median gives 15%), too strong in 21 of 26, with the right sign in 48 of 62 changes over 0.1 eV. Whether the flat cluster of six is the lower gave the observed wetting in 50 of 59 pairs, and wrongly said 'wets' in 9 and 'does not wet' in 0, while guessing that metals alone are wetted gets 50. No nitride, silica or passivated face was among these. A search of twice the effort from another seed, on 25 random pairs of this sort, ended over 0.1 eV lower for 8 of 129 structures and as much higher for 1 (by at most 1.2 eV, or 11% of that one's binding against free atoms). It found 6 forms that the first hadn't, and missed 3. With a denser mesh (and a metal one layer thicker) or a wider sheet, the binding per atom of 12 clusters of four against free atoms moved by at most 0.09 eV (2%). Heaped less flat moved by at most 0.11 eV (10% of its mean size), but for one case whose new search missed the lowest heap, by 2.0 eV.", "doubts": ["Some of these results are doubtful; see the notes after them."], "energies_eV": {"heaped less flat, for the whole cluster (positive if flat is lower)": {"r²SCAN+rVV10": 0.11, "PBEsol": 0.11, "rev-vdW-DF2": 0.19, "HSE06+D3(BJ)": 0.18}, "binding per atom, against lone adatoms": {"r²SCAN+rVV10": 1.47, "PBEsol": 1.57, "rev-vdW-DF2": 1.4, "HSE06+D3(BJ)": 1.35}, "binding of the last atom, against a lone adatom": {"r²SCAN+rVV10": 2.34, "PBEsol": 2.49, "rev-vdW-DF2": 2.25}, "energy per atom over the bulk metal": {"r²SCAN+rVV10": 1.41, "PBEsol": 1.39, "rev-vdW-DF2": 1.18}, "binding per atom, against free atoms": {"r²SCAN+rVV10": 1.76, "PBEsol": 1.7, "rev-vdW-DF2": 1.59, "HSE06+D3(BJ)": 1.58}, "binding against two clusters, of 4 and 2 atoms": {"r²SCAN+rVV10": 2.26, "PBEsol": 1.92, "rev-vdW-DF2": 1.92, "HSE06+D3(BJ)": 2.12}, "binding against two clusters, of 3 and 3 atoms": {"r²SCAN+rVV10": 3.22, "PBEsol": 3.0, "rev-vdW-DF2": 3.0}}, "agreement_on_the_sign": {"heaped less flat, for the whole cluster (positive if flat is lower)": "all 4 DFT methods agree", "binding per atom, against lone adatoms": "all 4 DFT methods agree"}, "structures_in_r²SCAN+rVV10": {"surface_cell_ang": [[12.5, 0.0], [6.25, 10.82]], "flat": {"shape": "planar", "raised_atoms": 0, "distances_between_neighbours_ang": [2.65, 2.65, 2.66, 2.66, 2.66, 2.66, 2.74, 2.74, 2.74], "each_atom's_nearest_in_the_slab_ang": ["B 3.34", "B 3.35", "N 3.10, B 3.16, B 3.43", "N 3.10, B 3.16, B 3.41, N 3.57", "N 3.10, B 3.18, B 3.41", "B 3.35"], "heights_over_the_clean_slab's_highest_atom_but_H_ang": [3.2, 3.2, 3.0, 2.99, 3.0, 3.2], "largest_move_of_a_slab_atom_but_H_ang": 0.14, "bader_charge_e": 0.06, "atoms'_Hirshfeld_moments_muB": [0.0, 0.0, 0.0, 0.0, 0.0, 0.0], "moment_of_the_cell_muB": 0.0, "highest_filled_and_lowest_empty_level_on_the_mesh_from_the_vacuum_eV": [-5.19, -3.02], "binding_within_the_cluster_lifted_off_and_frozen_eV": 9.44, "binding_of_that_frozen_cluster_to_the_slab_eV": 1.12, "distance_to_its_periodic_image_ang": 7.6, "atoms_from_its_middle_ang": ["Ag 0.45 -1.52 0.10", "Ag -1.54 0.37 0.10", "Ag -2.10 -2.22 -0.10", "Ag 2.97 -0.71 -0.11", "Ag -0.87 2.93 -0.10", "Ag 1.09 1.15 0.10"], "nearest_slab_atoms_ang": ["N -1.22 3.60 -3.11", "N 3.78 -0.73 -3.10", "N -2.47 -2.90 -3.11", "B 2.52 -1.45 -3.15", "B -2.47 -1.45 -3.15", "B 0.03 2.87 -3.15", "B 0.03 -1.45 -3.22", "B -1.22 0.71 -3.22", "B 1.28 0.71 -3.22", "B -2.47 2.87 -3.11", "B 3.78 0.71 -3.10", "B -1.22 -3.62 -3.11", "N 0.03 1.43 -3.24", "N 1.28 -0.73 -3.24", "N -1.22 -0.73 -3.24", "N -2.47 1.43 -3.16", "N 0.03 -2.90 -3.15", "N 2.53 1.43 -3.15"]}, "heaped": {"shape": "three-dimensional", "raised_atoms": 1, "distances_between_neighbours_ang": [2.65, 2.65, 2.66, 2.66, 2.66, 2.77, 2.77, 2.78, 2.78, 2.78], "each_atom's_nearest_in_the_slab_ang": ["N 2.97, B 3.20, B 3.33, B 3.38", "N 3.21", "B 3.03, N 3.33, N 3.33, N 3.42", "N 4.40", "N 2.97, B 3.19, B 3.32, B 3.38", "N 3.21"], "heights_over_the_clean_slab's_highest_atom_but_H_ang": [2.91, 3.0, 2.98, 4.17, 2.9, 3.0], "largest_move_of_a_slab_atom_but_H_ang": 0.13, "bader_charge_e": 0.05, "atoms'_Hirshfeld_moments_muB": [0.0, 0.0, 0.0, 0.0, 0.0, 0.0], "moment_of_the_cell_muB": 0.0, "highest_filled_and_lowest_empty_level_on_the_mesh_from_the_vacuum_eV": [-4.91, -2.92], "binding_within_the_cluster_lifted_off_and_frozen_eV": 9.3, "binding_of_that_frozen_cluster_to_the_slab_eV": 1.16, "distance_to_its_periodic_image_ang": 8.1, "atoms_from_its_middle_ang": ["Ag 0.48 -2.29 -0.25", "Ag 2.36 -0.25 -0.16", "Ag -2.07 -1.19 -0.18", "Ag -0.01 -0.01 1.01", "Ag -1.73 1.57 -0.26", "Ag 0.97 2.17 -0.16"], "nearest_slab_atoms_ang": ["N -2.08 1.68 -3.20", "N 0.42 -2.65 -3.20", "B -2.08 -1.21 -3.21", "B -0.83 0.96 -3.26", "B 0.42 -1.20 -3.26", "N 1.67 -0.49 -3.29", "N 0.42 1.68 -3.29", "B 0.42 3.12 -3.20", "B 2.91 -1.21 -3.20", "B -2.08 3.13 -3.17", "B 1.67 -3.37 -3.17", "N -3.33 -0.49 -3.18", "N -2.08 -2.65 -3.18", "B -3.34 0.96 -3.17", "B -0.84 -3.37 -3.17", "B 1.67 0.96 -3.26", "N -0.83 -0.49 -3.29"]}}, "states_in_HSE06+D3(BJ)": {"flat": {"moment_of_the_cell_muB": 0.0, "highest_filled_and_lowest_empty_level_on_the_mesh_from_the_vacuum_eV": [-5.24, -2.76]}, "heaped": {"moment_of_the_cell_muB": 0.0, "highest_filled_and_lowest_empty_level_on_the_mesh_from_the_vacuum_eV": [-4.96, -2.64]}, "clean slab": {"band_edges_from_the_vacuum_on_a_3x3_mesh_through_Gamma_eV": [-6.57, -0.9]}, "D3's_part_of_heaped_less_flat_which_can_jump_with_coordination_eV": -0.01}, "beyond_DFT": "RPA single points on r²SCAN+rVV10's structures put the heaped cluster +0.19 eV from the flat one. They take PBEsol's orbitals without spin, a cutoff of 570 eV, a screening cutoff of 300 eV and the same k-mesh, and their convergence in those wasn't tested.", "lone_adatom": {"binding_against_the_free_atom_eV": {"r²SCAN+rVV10": 0.29, "PBEsol": 0.13, "rev-vdW-DF2": 0.19, "HSE06+D3(BJ)": 0.23}, "in_r²SCAN+rVV10": {"each_atom's_nearest_in_the_slab_ang": ["N 2.71, B 2.98, B 3.06"], "heights_over_the_clean_slab's_highest_atom_but_H_ang": [2.68], "largest_move_of_a_slab_atom_but_H_ang": 0.02, "bader_charge_e": 0.0, "atoms'_Hirshfeld_moments_muB": [0.8], "moment_of_the_cell_muB": 1.0, "highest_filled_and_lowest_empty_level_on_the_mesh_from_the_vacuum_eV": [-4.57, -3.28]}}, "free_atom's_unpaired_electrons": {"r²SCAN+rVV10": 1.0, "PBEsol": 1.0, "rev-vdW-DF2": 1.0, "HSE06+D3(BJ)": 1.0}, "bulk_metal_cohesive_energy_eV": {"r²SCAN+rVV10": 3.17, "PBEsol": 3.09, "rev-vdW-DF2": 2.77}, "clean_slab_in_r²SCAN+rVV10": {"band_edges_from_the_vacuum_on_a_3x3_mesh_through_Gamma_eV": [-6.04, -0.84]}, "other_runs": "Those of the lone adatom, the clean slab and the other references are in this pair's record of two atoms, and each smaller cluster's in its own.", "notes_on_the_results": {"doubts": ["The program questioned the state or energy of the flat cluster of 5 in r²SCAN+rVV10 (unconfirmed_state), the flat cluster of 5 in PBEsol (unconfirmed_state) and the flat cluster of 5 in rev-vdW-DF2 (unconfirmed_state)."]}, "run_times": ["relaxations with a learned potential, and not DFT, 5 runs (56 atoms): 1 to 18 s each on one shared H100.", "search for a cluster's structures on the learned potential PET-MAD-S v1.6.0 (56 atoms): 353 s on 8 vCPUs (AMD EPYC).", "search for a cluster's structures on the learned potential PET-OMat-S v1.0.0 (56 atoms): 344 s on 8 vCPUs (AMD EPYC).", "r²SCAN+rVV10 points of a first look at a cluster, in the DFT code, 7 runs (56 atoms): 32 to 38 s each on 8 vCPUs (AMD EPYC).", "r²SCAN+rVV10 points of a first look at a cluster (first steps chosen on PET-OMat-S v1.0.0, corrected to them), in the DFT code, 7 runs (56 atoms): 36 to 91 s each on 8 vCPUs (AMD EPYC).", "r²SCAN+rVV10 points of a first look at a cluster (first steps chosen on PET-MAD-S v1.6.0, corrected to them), in the DFT code, 6 runs (56 atoms): 40 to 49 s each on 8 vCPUs (AMD EPYC).", "r²SCAN+rVV10 points that relax a cluster (first steps chosen on PET-OMat-S v1.0.0, corrected to them), in the DFT code, 3 runs (56 atoms): 19 to 23 s each on 8 vCPUs (AMD EPYC).", "r²SCAN+rVV10 points that relax a cluster, in the DFT code, 3 runs (56 atoms): 10 to 28 s each on 8 vCPUs (AMD EPYC).", "r²SCAN+rVV10 points that relax a cluster (first steps chosen on PET-MAD-S v1.6.0, corrected to them), in the DFT code (56 atoms): 32 s on 8 vCPUs (AMD EPYC).", "r²SCAN+rVV10 points that relax a cluster, with the search for lower states (first steps chosen on PET-OMat-S v1.0.0, corrected to them), in the DFT code (56 atoms): 64 s on 16 vCPUs (AMD EPYC).", "r²SCAN+rVV10 points that relax a cluster, with the search for lower states, in the DFT code, 3 runs (56 atoms): 53 to 75 s each on 16 vCPUs (AMD EPYC).", "PBEsol points that relax a cluster, with the search for lower states, in the DFT code, 2 runs (56 atoms): 32 to 72 s each on 16 vCPUs (AMD EPYC, Intel Xeon).", "rev-vdW-DF2 points that relax a cluster, with the search for lower states, in the DFT code, 2 runs (56 atoms): 48 to 53 s each on 16 vCPUs (AMD EPYC).", "HSE06+D3(BJ) single point of a cluster on its slab, with the search for lower states, in the DFT code, 2 runs (56 atoms): 284 to 601 s each on 32 vCPUs (AMD EPYC, AMD EPYC 9755).", "r²SCAN+rVV10 single points of a cluster lifted off its slab, with the search for lower states, in the DFT code, 2 runs (6 atoms): 26 to 37 s each on 8 vCPUs (AMD EPYC).", "RPA single points on PBEsol's orbitals in the DFT code (56 atoms): 556 s on one H100."]}